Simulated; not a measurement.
{"reaction": "Ru(C2H5)Cp(CO) + SiH3OH → RuH(OSiH3)(C2H5)Cp(CO)", "site": "SiH3OH stands for a lone silanol, in its smallest model. The surface is silica.", "fragment": "Ru(C2H5)Cp(CO) is a fragment of the precursor Ru(C2H5)Cp(CO)2, and the cost of making it is left out.", "what": "Oxidative addition. It breaks H–O, and makes Ru–H and Ru–O.", "abbreviations": {"Cp": "cyclopentadienyl, C5H5"}, "about": "In area-selective deposition, unwanted growth often starts at a few sites or flaws of the surface that should stay bare. This is one first reaction at such a site, of a precursor, a fragment of one, an inhibitor, a co-reactant or a by-product. The second reactant is a small molecule that stands for one site of a surface, and its other groups only cap the bonds that would go on into the solid. It's free in the gas, so it lacks the solid's stiffness, crowding and neighbouring sites, and a cap that bends round and binds can set a value or a trend. Each molecule is taken as a monomer, though some dimerise, as many of Al's do. The entropies and rates are those of two free molecules, so they don't give a chance of sticking to a surface. The reaction was listed by rule, so the same pair may react faster in another way, and its molecules may never have been made. A complex may be held by a cap, and needn't be the lowest. Formulas show which atoms were joined at the start, and no multiple bonds.", "method": {"program": "PySCF 2.15.1, in Gaussian basis sets with density fitting. Elements beyond Kr have scalar-relativistic core potentials, and lighter ones no relativity.", "search": "The learned potential OrbMol-v2 searched each molecule's shapes, conformers and spins. It sought the path from random guesses with the bonds half made, and by drawing the free molecules together, and followed each saddle down on both sides. Isomers of one complex are taken to interconvert freely.", "structures": "The lowest few forms of each molecule and the lowest path's saddles were relaxed in ωB97X-D3(BJ), in def2-TZVP with def2-SVP on C and H. So were that path's intermediates, and the reactants' complex and the deepest one where the potential binds them by over 34 kJ/mol, in one whole spin. That functional also gave the harmonic vibrations (by finite differences), the dipoles, the Mayer bond orders and the Hirshfeld charges, whose free atoms are spherical, spin-restricted Hartree–Fock ones.", "energies": "Single points on those structures in def2-TZVPD, with no counterpoise correction. ωB97M-V is the main method, and each molecule has the spin that is lowest in it. Open shells are unrestricted, and so is a singlet saddle, pair's complex or molecule with a partly filled d shell, where ωB97X-D3(BJ) finds that lower. Those states were tested for stability only in that functional, from which the others start. The d⁰ molecules of Cr, Ru and Os were tested too, unless a doubt says otherwise, but are taken as open shells only where all four functionals prefer that by 8 kJ/mol or more, since exact exchange favours it. Other singlet molecules are restricted and untested. r²SCAN has no exact exchange, and usually puts barriers too low. Spin–orbit coupling is left out, but for the levels of free O, OH and halogen atoms, which are from separate first-order PBE0 runs in our DFT code.", "thermal_terms": "Ideal gases at 1 bar, of rigid rotors with unscaled harmonic vibrations, each in one conformer. The entropy of modes under about 100 cm⁻¹ is damped by Grimme's formula. All the methods share these terms.", "rates": "Transition-state theory from the free reactants over each saddle, with Eckart's tunnelling. That is in series with their meeting, as hard spheres 5 Å across, and with the products' parting, by detailed balance with such a meeting (or for a single product, with its falling apart at kT/h). They're forward rates, in the limit of high pressure, with any complex in a steady state. An error of 10 kJ/mol changes one eightfold at 300 °C. The shared entropies' error can be tenfold too, and isn't in the spread."}, "known_errors": ["Against measurements on small molecules, ωB97M-V missed three of our five marks. Its reaction enthalpies are off by 7 kJ/mol on average (8%) in 27 cases with no transition metal, which passed, and by 20 (24%) in 14 with one, which missed. Its 16 rates of abstraction are off threefold on average, which passed. Its 12 other rates are off twentyfold, and their changes between like cases by 106%, which missed. The worst are its only two of transition metals: Ti(NMe2)4 with NH3 is ten million times too slow, for no known reason, and Fe(CO)4 with H2, which changes spin, 20,000 times too fast. Its 20 activation energies are off by 7 kJ/mol (42%), which missed. In that order CCSD(T), which lacks that Ti case, is off by 6%, 16%, elevenfold, eightfold and 21%. Four more cases have no calculated rate. Nearly all the rates are of silanes and germanes, and none is of Mo, W, Ru, Rh or Ir, nor of an exchange between centres, a silylation, an addition to an oxo or a transfer of O.", "In 47 random cases with a rate, most of them small, a separate search from other random starts gave one over ten times higher in 1 (2%), by 300,000 times, and over ten times lower in 2.", "DFT refines only the potential's lowest saddle for a stage, unless that fails. ", "No site's model was checked against a measurement on a surface. So a small difference between two sites may be chance."], "molecules": {"Ru(C2H5)Cp(CO)": {"spin": "singlet", "charges_e": ["Ru +0.29"], "dipole_D": 2.5, "symmetry_number": 1}, "SiH3OH": {"spin": "singlet", "reacting_bonds": ["H–O 0.96 Å, order 0.94"], "dipole_D": 1.35, "symmetry_number": 1}, "RuH(OSiH3)(C2H5)Cp(CO)": {"spin": "singlet", "reacting_bonds": ["Ru–H 1.58 Å, order 0.76", "Ru–O 2.05 Å, order 0.63"], "charges_e": ["Ru +0.45"], "dipole_D": 5.38, "symmetry_number": 1}}, "the_parted_bond_in_the_product": "H–O 2.31 Å, order 0.00", "reaction_enthalpy_at_298_K_kJ_mol": {"ωB97M-V": 40.8, "PW6B95-D3(BJ)": 44.0, "PBE0-D3(BJ)": 41.6, "r²SCAN-D4": 16.8, "range": "27.2 kJ/mol, 76% of their mean size", "signs": "agree"}, "of_which_zero_point_kJ_mol": 5.8, "reaction_entropy_at_298_K_J_mol_K": -176.6, "ωB97M-V_reaction_free_energy_at_1_bar_kJ_mol": {"100 °C": 107.3, "200 °C": 125.5, "300 °C": 143.8, "400 °C": 161.9}, "paths": [{"whole_spin": "singlet", "tries": 300, "path": "The lowest found. A lower one may exist.", "stages": [{"saddle_between": "the reactants' complex and the product, by descents on the potential, whose saddle is like this one", "imaginary_mode_cm-1": "1102i", "enthalpy_over_the_free_reactants_at_298_K_kJ_mol": {"ωB97M-V": 81.7, "PW6B95-D3(BJ)": 82.6, "PBE0-D3(BJ)": 77.9, "r²SCAN-D4": 55.6, "range": "27.0 kJ/mol, 36% of their mean size", "signs": "agree"}, "of_which_zero_point_kJ_mol": -0.7, "entropy_at_298_K_J_mol_K": -178.6, "parting": ["H–O 1.43 Å, order 0.23"], "forming": ["Ru–H 1.60 Å, order 0.62", "Ru–O 2.14 Å, order 0.47"], "charge_on_the_first_reactants_atoms_e": 0.27, "structure_Å": "Ru 0.00 0.00 0.00; C -0.20 -1.25 -1.70; H -1.13 -0.93 -2.19; H -0.39 -2.25 -1.28; C 0.96 -1.28 -2.69; H 0.75 -1.97 -3.52; H 1.90 -1.61 -2.22; H 1.15 -0.28 -3.12; C 1.57 0.78 1.31; H 1.81 1.85 1.36; C 2.14 -0.16 0.39; H 2.90 0.05 -0.36; C 1.60 -1.45 0.70; H 1.81 -2.38 0.18; C 0.68 -1.30 1.76; H 0.08 -2.09 2.21; C 0.66 0.09 2.15; H 0.07 0.51 2.96; C -0.10 1.37 -1.24; O -0.12 2.21 -2.02; O -2.12 -0.26 0.03; H -1.28 0.77 0.57; Si -2.68 -1.45 0.99; H -4.15 -1.58 0.80; H -2.04 -2.77 0.70; H -2.42 -1.17 2.44"}], "lowest_complexes_found": [{"what": "the reactants' complex", "enthalpy_over_the_free_reactants_at_298_K_kJ_mol": {"ωB97M-V": -29.9, "PW6B95-D3(BJ)": -29.3, "PBE0-D3(BJ)": -30.6, "r²SCAN-D4": -29.8, "range": "1.3 kJ/mol, 4% of their mean size", "signs": "agree"}, "entropy_at_298_K_J_mol_K": -160.5, "parting": ["H–O 0.97 Å, order 0.88"], "forming": ["Ru–H 2.54 Å, order 0.03", "Ru–O 3.50 Å, order 0.00"], "charge_on_the_first_reactants_atoms_e": 0.1}]}], "rates": {"°C": [100, 200, 300, 400], "log10_rate_constant_cm3_per_molecule_and_s": {"ωB97M-V": [-26.9, -24.4, -22.8, -21.6], "PW6B95-D3(BJ)": [-27.0, -24.6, -22.9, -21.7], "PBE0-D3(BJ)": [-26.3, -24.0, -22.5, -21.4], "r²SCAN-D4": [-23.2, -21.6, -20.4, -19.6], "range": [3.8, 3.0, 2.5, 2.1]}, "ωB97M-V_log10_chance_per_collision": [-17.4, -15.0, -13.5, -12.3], "ωB97M-V_limited_at_300_°C_by": "a saddle", "ωB97M-V_tunnelling_factor_at_the_highest_saddle": [2.3, 1.7, 1.4, 1.3]}, "doubts": ["Some of these results are doubtful; see the notes after them."], "notes_on_the_results": {"doubts": ["In ωB97X-D3(BJ) RuH(OSiH3)(C2H5)Cp(CO) has a singlet form at least 75 kJ/mol lower, in which a new C–H bond has formed, so it may not last."]}, "run_times": ["search over shapes, conformers and spins, with the learned potential OrbMol-v2, 2 runs (6 to 20 atoms): 14 to 138 s each on 4 vCPUs (AMD EPYC).", "ωB97X-D3(BJ) relaxations and vibrations, and single points in four functionals, in PySCF (20 atoms): 1,433 s on 8 vCPUs (AMD EPYC).", "ωB97X-D3(BJ) relaxations and vibrations, and single points in four functionals, in PySCF (6 atoms): 55 s on 4 vCPUs (AMD EPYC).", "search over shapes, conformers and spins, with the learned potential OrbMol-v2 (26 atoms): 215 s on 16 vCPUs (AMD EPYC).", "ωB97X-D3(BJ) relaxations and vibrations, and single points in four functionals, in PySCF (26 atoms): 4,835 s on 16 vCPUs (AMD EPYC).", "search for a reaction's path, with the learned potential OrbMol-v2, 3 runs (26 atoms): 720 to 1,480 s each on 16 vCPUs (AMD EPYC, Intel Xeon).", "ωB97X-D3(BJ) saddle search and vibrations, and single points in four functionals, in PySCF (26 atoms): 2,656 s on 16 vCPUs (Intel Xeon).", "ωB97X-D3(BJ) relaxation of a complex, its vibrations, and single points in four functionals, in PySCF (26 atoms): 2,251 s on 16 vCPUs (AMD EPYC)."]}